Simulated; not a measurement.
{"formula": "FrIn3Br8", "space_group": "P-3m1", "property": "band gap", "method": {"name": "HSE06, without phonons or spin–orbit coupling, but for the values that name the coupling", "program": "dft", "known_error": "In our tests on 31 oxides and halides of Zn, Cd, Ga, In, Ge, Sn or Sb, HSE06's gap was nearly always narrower than the measured one, by 0.55 eV on average."}, "notes": ["The change that spin–orbit coupling makes to the gap is from HSE06 made self-consistent with it.", "The remaining notes are on the crystal's structure and ground state.", "Nearly all the compounds of Fr from which the hull is built are copies of like elements' compounds, so a missing competing phase is likelier than usual."], "structure": {"cell": {"a": 7.899, "c": 10.608}, "sites": [["Fr", "1a", 0, 0, 0], ["In", "1b", 0, 0, 0.5], ["In", "2d", "1/3", "2/3", 0.1949], ["Br", "2d", "1/3", "2/3", 0.9588], ["Br", "6i", 0.1615, 0.8385, 0.2818]], "relaxed_in": "r²SCAN+rVV10", "starting_structure": "a guess, made by putting other elements into another crystal's structure, with its cell estimated from like compounds, by learned potentials and a fit to DFT's volumes"}, "values": {"band_gap_eV": 2.69, "gap_type": "indirect", "valence_top_at": "K", "conduction_bottom_at": "A", "least_direct_gap_eV": 3.0, "least_direct_gap_at": "A", "band_gap_with_spin_orbit_eV": 2.67, "least_direct_gap_with_spin_orbit_eV": 2.94}, "ground_state": {"method": "r²SCAN+rVV10", "program": "dft", "energy_above_hull_meV_per_atom": 106, "band_gap_eV": 2.24, "band_gap_with_spin_orbit_eV": 2.22, "magnetic_order": "none"}, "run_times": {"this_property": ["HSE06 single point with band energies (12 atoms, 18 k-points, bands at 2 k-points): 24 s on 32 vCPUs (Intel Xeon).", "HSE06 single point with band energies (12 atoms, 9 k-points, bands at 1 k-point): 9 s on 16 vCPUs (Intel Xeon).", "HSE06+SOC single point with band energies (12 atoms, 9 k-points, bands at 1 k-point): 4.1 min on 32 vCPUs (Intel Xeon).", "Together these used 2.4 vCPU-hours."]}}